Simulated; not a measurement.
{"formula": "CsKVS3", "space_group": "C2/m", "property": "magnetic ground state among collinear orders", "method": {"name": "r²SCAN+rVV10", "program": "dft", "known_error": "On insulators without a U in our tests, it told rightly whether a magnet has a net moment or is an antiferromagnet in 124 of 135, missed measured ordered moments by 0.4 μB on average, and gave an order to 9 of 22 that really have none. Its competing phases and elements may have used any of our builds. Put on one zero, their energies agreed within 0.13 meV per atom in nine of ten, but about one magnetic run in fifty ended in another state."}, "caution": "Some of these results are doubtful; see the notes after them.", "structure": {"cell": {"a": 13.385, "b": 6.971, "c": 9.742, "beta": 128.26}, "sites": [["Cs", "4i", 0.2055, 0, 0.8204], ["K", "4i", 0.4192, 0, 0.6489], ["V", "4i", 0.1124, 0, 0.1723], ["S", "4g", 0, 0.2504, 0], ["S", "4i", 0.1174, 0, 0.3958], ["S", "4i", 0.3012, 0, 0.2472]], "relaxed_in": "r²SCAN+rVV10", "starting_structure": "a guess, made by putting other elements into another crystal's structure, and relaxing or resizing it with learned potentials"}, "values": {"magnetic_order": "none", "kind_of_order_is_decided_in_this_method": true, "net_moment_μB_per_formula_unit": 0.0}, "ground_state": {"method": "r²SCAN+rVV10", "program": "dft", "energy_above_hull_meV_per_atom": 3}, "notes_on_the_results": {"notes": ["No lower state came from starting with parallel or opposed spins. The first, coarse run had moments, which died in the relaxation.", "At its size, the gap in r²SCAN+rVV10 is typically 20 to 40% too narrow, by our tests, and can be under half the real one."]}}